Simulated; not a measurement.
{"series": "Ordered monolayers: R = phenyl; bare AlN(10-10); 4.32 molecules per nm²", "what_changes": "the head", "about": "These values are gathered from the members' own records, and the series may have further members that aren't given here. A pair of members is compared in the methods that have both. The methods disagree on it if two put it in opposite orders, each by more than any stated margin, and it's otherwise too close to tell if one is within that margin. Signs are counted likewise. A percentage is null where the mean size is within the margin. Agreement between methods doesn't show that they're right.", "quantities": [{"quantity": "the energy of the equation, per molecule, in eV", "methods_and_checks": ["Plane-wave PAW DFT in VASP 6.6.1, at 0 K with no vibrations. rev-vdW-DF2 relaxed the structures, and r²SCAN+rVV10, optB88-vdW and BEEF-vdW are single points on those. These calculations missed our marks against measured monolayers, as their changes of work function are off by 69 to 87%, mostly too negative, and their energies are unchecked. A second, harder search of 55 random layers found a packing over 0.1 eV lower for 3 of them, by up to 0.3 eV (16%). It moved their changes of work function, which depend strongly on the packing, by about 0.14 eV (12%) on average, and by up to 1.6 eV."], "members": [{"member": "R–COOH → RCOO* + H*", "rev-vdW-DF2": -4.3, "r²SCAN+rVV10": -4.58, "optB88-vdW": -4.58, "BEEF-vdW": -4.1}, {"member": "R–NH₂ → RNH₂*", "note": "Protons moved as it relaxed. In each cell the molecules have given 2 to the face, where by the equation they give none. The values are of the relaxed structure.", "rev-vdW-DF2": -2.86, "r²SCAN+rVV10": -3.09, "optB88-vdW": -3.05, "BEEF-vdW": -2.45}, {"member": "R–OH → RO* + H*", "rev-vdW-DF2": -3.51, "r²SCAN+rVV10": -3.76, "optB88-vdW": -3.71, "BEEF-vdW": -3.14}, {"member": "R–PO(OH)₂ → RPO₃H* + H*", "note": "Protons moved as it relaxed. In each cell the molecules have given 4 to the face, where by the equation they give 2. The values are of the relaxed structure. The molecules have pulled 1 Al a cell out of the face, so they may go on to etch it.", "rev-vdW-DF2": -5.86, "r²SCAN+rVV10": -6.26, "optB88-vdW": -6.23, "BEEF-vdW": -5.53}, {"member": "R–SH → RS* + H*", "rev-vdW-DF2": -3.2, "r²SCAN+rVV10": -3.39, "optB88-vdW": -3.38, "BEEF-vdW": -2.85}, {"member": "R–SO₃H → RSO₃* + H*", "rev-vdW-DF2": -4.58, "r²SCAN+rVV10": -4.91, "optB88-vdW": -4.9, "BEEF-vdW": -4.29}], "agreement": {"margin": 0.1, "all methods": {"on_each_member's_sign": {"agree": 6, "disagree": 0}, "on_each_pair's_order": {"agree": 15, "disagree": 0}}, "r²SCAN+rVV10 against rev-vdW-DF2": {"on_each_member's_sign": {"agree": 6, "disagree": 0}, "on_each_pair's_order": {"agree": 15, "disagree": 0}, "mean_difference": -0.28, "mean_absolute_difference_as_percent_of_the_mean_size": 6.9, "mean_absolute_difference_in_changes_between_members_as_percent_of_their_mean_size": 6.9}, "optB88-vdW against rev-vdW-DF2": {"on_each_member's_sign": {"agree": 6, "disagree": 0}, "on_each_pair's_order": {"agree": 15, "disagree": 0}, "mean_difference": -0.257, "mean_absolute_difference_as_percent_of_the_mean_size": 6.3, "mean_absolute_difference_in_changes_between_members_as_percent_of_their_mean_size": 7.1}, "BEEF-vdW against rev-vdW-DF2": {"on_each_member's_sign": {"agree": 6, "disagree": 0}, "on_each_pair's_order": {"agree": 15, "disagree": 0}, "mean_difference": 0.325, "mean_absolute_difference_as_percent_of_the_mean_size": 8.0, "mean_absolute_difference_in_changes_between_members_as_percent_of_their_mean_size": 6.6}}}, {"quantity": "the change of work function, in eV", "methods_and_checks": ["Plane-wave PAW DFT in VASP 6.6.1, at 0 K with no vibrations. rev-vdW-DF2 relaxed the structures, and r²SCAN+rVV10, optB88-vdW and BEEF-vdW are single points on those. These calculations missed our marks against measured monolayers, as their changes of work function are off by 69 to 87%, mostly too negative, and their energies are unchecked. A second, harder search of 55 random layers found a packing over 0.1 eV lower for 3 of them, by up to 0.3 eV (16%). It moved their changes of work function, which depend strongly on the packing, by about 0.14 eV (12%) on average, and by up to 1.6 eV."], "members": [{"member": "R–COOH → RCOO* + H*", "rev-vdW-DF2": -1.3, "r²SCAN+rVV10": -1.28, "optB88-vdW": -1.3, "BEEF-vdW": -1.18}, {"member": "R–NH₂ → RNH₂*", "note": "Protons moved as it relaxed. In each cell the molecules have given 2 to the face, where by the equation they give none. The values are of the relaxed structure.", "rev-vdW-DF2": -0.47, "r²SCAN+rVV10": -0.42, "optB88-vdW": -0.46, "BEEF-vdW": -0.32}, {"member": "R–OH → RO* + H*", "rev-vdW-DF2": -0.42, "r²SCAN+rVV10": -0.37, "optB88-vdW": -0.42, "BEEF-vdW": -0.28}, {"member": "R–PO(OH)₂ → RPO₃H* + H*", "note": "Protons moved as it relaxed. In each cell the molecules have given 4 to the face, where by the equation they give 2. The values are of the relaxed structure. The molecules have pulled 1 Al a cell out of the face, so they may go on to etch it.", "rev-vdW-DF2": -0.32, "r²SCAN+rVV10": -0.23, "optB88-vdW": -0.31, "BEEF-vdW": -0.14}, {"member": "R–SH → RS* + H*", "rev-vdW-DF2": -0.28, "r²SCAN+rVV10": -0.23, "optB88-vdW": -0.26, "BEEF-vdW": -0.13}, {"member": "R–SO₃H → RSO₃* + H*", "rev-vdW-DF2": -1.44, "r²SCAN+rVV10": -1.4, "optB88-vdW": -1.44, "BEEF-vdW": -1.3}], "agreement": {"margin": 0.3, "all methods": {"on_each_member's_sign": {"agree": 3, "disagree": 0, "too_close_to_tell": 3}, "on_each_pair's_order": {"agree": 8, "disagree": 0, "too_close_to_tell": 7}}, "r²SCAN+rVV10 against rev-vdW-DF2": {"on_each_member's_sign": {"agree": 4, "disagree": 0, "too_close_to_tell": 2}, "on_each_pair's_order": {"agree": 8, "disagree": 0, "too_close_to_tell": 7}, "mean_difference": 0.05, "mean_absolute_difference_as_percent_of_the_mean_size": 7.1, "mean_absolute_difference_in_changes_between_members_as_percent_of_their_mean_size": 4.3}, "optB88-vdW against rev-vdW-DF2": {"on_each_member's_sign": {"agree": 5, "disagree": 0, "too_close_to_tell": 1}, "on_each_pair's_order": {"agree": 8, "disagree": 0, "too_close_to_tell": 7}, "mean_difference": 0.00667, "mean_absolute_difference_as_percent_of_the_mean_size": 0.9, "mean_absolute_difference_in_changes_between_members_as_percent_of_their_mean_size": 1.6}, "BEEF-vdW against rev-vdW-DF2": {"on_each_member's_sign": {"agree": 3, "disagree": 0, "too_close_to_tell": 3}, "on_each_pair's_order": {"agree": 8, "disagree": 0, "too_close_to_tell": 7}, "mean_difference": 0.147, "mean_absolute_difference_as_percent_of_the_mean_size": 20.8, "mean_absolute_difference_in_changes_between_members_as_percent_of_their_mean_size": 3.9}}}]}